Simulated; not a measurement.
{"material": "I-42d SiO₂(100) on Pnma P₂O₅(100)", "family": "junctions of semiconductors and insulators", "design": {"substrate": "P2O5", "film": "SiO2 I-42d", "fit": 1}, "method": "One abrupt interface between two stoichiometric slabs in vacuum, at 0 K, with the film strained to the substrate. Indices are on the axes of each space group's standard setting. Each crystal was relaxed beforehand in r²SCAN+rVV10 in VASP. The learned potential PET-MAD ranked its faces and endings, and with D3 chose the arrangement, and but for magnetic metals and some other magnets set the film's thinning and inner displacements and each slab's far face, which DFT holds as they are. r²SCAN+rVV10 in our DFT code (PAW, 480 eV, dipole correction) relaxed up to 6 Å on each side of the interface, and the same atoms of each slab alone, for up to three pairs of endings. The values are those of the pair with the highest work of separation less the cost of its two cuts, which is the potential's less what the bare slabs gain in DFT. Band edges are those of the unstrained bulk crystals in HSE06, plus any spin–orbit shift from r²SCAN in VASP, lined up by the atoms' potentials in each slab's middle, and followed to the interface along any field there.", "check_against_measurements": {"summary": "The valence offsets were compared with published measurements on 103 pairs, whatever face was measured, and the conduction offsets on 40, many of them derived from measured gaps. They were 0.91 and 0.93 eV off (root mean square). Half of the valence offsets were within 0.38 eV, but 19 missed by over 1 eV, and the worst by 3.9 eV. Sorted afterwards, those with a face that is said to be made neutral by a partly filled plane, or with a warning of a field, did no better than predicting no change, and those with a gap of over 6 eV were about 1.2 eV off. The work and the dipole are unchecked. About a fifth of the library was added after this comparison: most of its magnets, ordered alloys and semimetals, every crystal of over 24 atoms, and those with Pr, Nd or a noble gas.", "properties": {"valence offset": {"bar": "missed, with a mean error in a change of 0.92 eV, against a bar of 0.35 and 1.76 for predicting no change", "least_change_taken_as_resolved": "0.95 eV"}, "conduction offset": {"bar": "missed, with a mean error in a change of 0.70 eV, against a bar of 0.35 and 1.42 for predicting no change", "least_change_taken_as_resolved": "0.95 eV"}}}, "known_limit": "Our DFT code often warns that a k-mesh, which is shifted off Γ, lacks the crystal's symmetry. For 107 bulk crystals with that warning, the HSE06 gaps were within 0.1 eV of VASP's. Its effect on the slabs is untested.", "warnings": ["Only those faces of P₂O₅ that have small cells were tried, so it may have one of lower energy.", "Nothing tests how far the two crystals would react in time, or whether this interface could be grown. Other faces, endings or oxygen contents can give very different values."], "caution": "Some of these results are doubtful; see the notes after them.", "substrate": {"formula": "P2O5", "space_group": "Pnma", "lattice_lengths_A": [9.046, 4.888, 7.095], "face": "(100)", "cells_in_the_ending": 1, "outer_planes_before_relaxing": "O, P at 1.4 Å, O₃ at 1.7 Å, PO at 2.6 Å", "on_the_relaxed_bare_face": "each element's outermost atom lies at a depth of 0.0 Å for O and 1.3 Å for P", "hse06_gap_eV": 7.61, "r2scan_rvv10_gap_without_spin_orbit_coupling_eV": 6.35, "spin_orbit_coupling_included": false, "bare_ionisation_energy_eV": 10.9, "bare_electron_affinity_eV": 3.3}, "film": {"formula": "SiO2", "space_group": "I-42d", "lattice_lengths_A": [4.886, 4.886, 7.298], "face": "(100)", "cells_in_the_ending": 1, "outer_planes_before_relaxing": "O, O at 0.7 Å, Si₂ at 1.2 Å, O at 1.7 Å (the cut goes through a plane of O₂, and leaves it partly filled, with O)", "on_the_relaxed_bare_face": "each element's outermost atom lies at a depth of 0.0 Å for O and 1.2 Å for Si", "note": "The lattice lengths are the unstrained crystal's, and the bare levels the strained film's.", "hse06_gap_eV": 7.83, "r2scan_rvv10_gap_without_spin_orbit_coupling_eV": 6.53, "spin_orbit_coupling_included": false, "bare_ionisation_energy_eV": 9.8, "bare_electron_affinity_eV": 1.97}, "fit": "1 cell of SiO₂(100) on 1 of P₂O₅(100), with [010] along [010], in 34.7 Å² and 104 atoms; the film is strained by +0.0% and −2.8% in the plane and +0.6% along its normal", "values": {"valence_offset_eV": -1.63, "conduction_offset_eV": -1.41, "work_of_separation_J_per_m2": 0.66, "shortest_distance_across_A": 1.66, "interface_dipole_eV": -2.74, "alignment": "staggered (type II), with the lower conduction edge in SiO₂ and the higher valence edge in P₂O₅"}, "standard_errors": {}, "definitions": {"valence_offset_eV": "The film's valence edge less the substrate's.", "conduction_offset_eV": "The film's conduction edge less the substrate's.", "work_of_separation_J_per_m2": "The energy to part the interface into two relaxed slabs, with the film still strained.", "shortest_distance_across_A": "The shortest distance between an atom of the substrate and one of the film.", "interface_dipole_eV": "How far joining raises the film's levels against the substrate's, from where a common vacuum level puts them."}, "search": ["the learned potential PET-MAD, with D3's dispersion, relaxed 32 placings, and has a work of separation of 0.63 J/m² for this one", "P₂O₅ ends, before relaxing and in one cell of its face, in O, P at 1.4 Å, O₃ at 1.7 Å, PO at 2.6 Å", "SiO₂ ends, before relaxing and in one cell of its face, in O, O at 0.7 Å, Si₂ at 1.2 Å, O at 1.7 Å (the cut goes through a plane of O₂, and leaves it partly filled, with O)"], "other_endings": [], "bonding": "shortest distance across 1.66 Å (O–P, the film's atom first); contacts within 1.17 times their covalent radii and 0.7 Å of both atoms' shortest: O–P 2.9 per nm² at 1.66 Å, Si–O 2.9 per nm² at 1.67 Å", "structure": {"cell_A": [[4.888, 0.0, 0.0], [0.0, 7.095, 0.0], [0.0, 0.0, 51.84]], "symbols": "O P O O O O P P O O O O P O O P O O O O P P O O O O P O O P O O O O P P O O O O P O O P O O O O P P O O O O P O O O Si Si O O O O Si Si O O O O Si Si O O O O Si Si O O O O Si Si O O O O Si Si O O O O Si Si O O O O Si Si O O", "substrate_atoms": 56, "positions_from_the_learned_potential_A": [[3.65, 6.56, 6.56], [3.67, 5.93, 7.85], [0.01, 4.97, 8.13], [2.45, 4.96, 8.15], [3.67, 2.23, 8.26], [3.67, 6.87, 9.13], [1.22, 4.91, 9.14], [3.66, 1.34, 9.39], [1.22, 3.37, 9.49], [1.22, 5.88, 10.21], [0.01, 1.43, 10.38], [2.43, 1.43, 10.38], [1.22, 2.37, 10.7], [3.67, 4.16, 11.05], [1.22, 2.89, 12.06], [3.67, 4.65, 12.42], [4.88, 5.58, 12.77], [2.45, 5.58, 12.77], [3.67, 1.13, 12.85], [3.67, 3.62, 13.6], [1.22, 5.63, 13.75], [3.67, 2.08, 13.93], [1.22, 0.07, 14.08], [1.22, 4.67, 14.83], [0.01, 2.03, 14.91], [2.44, 2.03, 14.91], [1.22, 1.11, 15.25], [3.67, 6.48, 15.58], [1.22, 0.62, 16.62], [3.67, 5.99, 16.95], [4.88, 5.06, 17.29], [2.45, 5.06, 17.29], [3.67, 2.42, 17.37], [3.67, 7.03, 18.12], [1.22, 5.02, 18.27], [3.67, 1.47, 18.46], [1.22, 3.48, 18.6], [1.22, 5.97, 19.35], [0.01, 1.51, 19.44], [2.44, 1.51, 19.44], [1.22, 2.44, 19.78], [3.67, 4.22, 20.25], [1.23, 2.92, 21.16], [3.72, 4.65, 21.64], [0.04, 5.59, 21.99], [2.5, 5.52, 22.08], [3.52, 1.11, 21.83], [3.84, 3.53, 22.76], [1.24, 5.7, 23.04], [3.55, 1.99, 22.96], [1.27, 0.13, 23.3], [1.16, 4.79, 24.16], [4.54, 1.57, 24.12], [2.25, 2.17, 23.87], [1.16, 1.27, 24.56], [1.68, 0.16, 25.59], [1.75, 0.08, 45.28], [3.45, 5.0, 44.68], [2.29, 6.18, 44.27], [4.56, 4.62, 43.65], [1.11, 5.18, 43.55], [4.36, 3.31, 42.79], [3.09, 6.65, 42.86], [1.46, 1.58, 42.22], [0.18, 2.36, 41.64], [2.61, 0.57, 41.68], [3.9, 1.37, 41.15], [2.0, 6.85, 40.42], [0.66, 3.29, 40.42], [3.77, 5.07, 39.74], [2.55, 5.96, 39.19], [0.11, 4.18, 39.19], [1.33, 5.07, 38.63], [4.44, 3.3, 37.96], [3.11, 6.85, 37.96], [1.33, 1.52, 37.29], [0.11, 2.41, 36.73], [2.55, 0.64, 36.73], [3.77, 1.53, 36.17], [2.0, 6.85, 35.5], [0.66, 3.3, 35.5], [3.77, 5.07, 34.83], [2.55, 5.96, 34.27], [0.11, 4.18, 34.28], [1.33, 5.07, 33.72], [4.44, 3.3, 33.05], [3.11, 6.85, 33.05], [1.33, 1.52, 32.37], [0.11, 2.41, 31.82], [2.55, 0.64, 31.82], [3.77, 1.52, 31.28], [2.12, 6.86, 30.56], [0.5, 3.32, 30.54], [3.11, 4.53, 29.82], [2.16, 5.77, 29.38], [4.61, 4.13, 29.39], [0.61, 5.44, 29.13], [4.56, 3.36, 27.98], [2.75, 6.25, 27.94], [1.23, 1.23, 27.98], [0.14, 2.1, 27.14], [2.35, 0.46, 27.1], [3.7, 1.26, 26.79], [0.95, 2.4, 25.76]], "relaxed_positions_A": [[3.65, 6.56, 6.56], [3.67, 5.93, 7.85], [0.01, 4.97, 8.13], [2.45, 4.96, 8.15], [3.67, 2.23, 8.26], [3.67, 6.87, 9.13], [1.22, 4.91, 9.14], [3.66, 1.34, 9.39], [1.22, 3.37, 9.49], [1.22, 5.88, 10.21], [0.01, 1.43, 10.38], [2.43, 1.43, 10.38], [1.22, 2.37, 10.7], [3.67, 4.16, 11.05], [1.22, 2.89, 12.06], [3.67, 4.65, 12.42], [4.88, 5.58, 12.77], [2.45, 5.58, 12.77], [3.67, 1.13, 12.85], [3.67, 3.62, 13.6], [1.22, 5.63, 13.75], [3.67, 2.08, 13.93], [1.22, 0.07, 14.08], [1.22, 4.67, 14.83], [0.01, 2.03, 14.91], [2.44, 2.03, 14.91], [1.22, 1.11, 15.25], [3.67, 6.48, 15.58], [1.22, 0.62, 16.62], [3.67, 5.99, 16.95], [4.88, 5.06, 17.29], [2.45, 5.06, 17.29], [3.67, 2.42, 17.37], [3.67, 7.03, 18.12], [1.22, 5.02, 18.27], [3.67, 1.47, 18.46], [1.22, 3.48, 18.6], [1.22, 5.97, 19.35], [0.01, 1.51, 19.44], [2.44, 1.51, 19.44], [1.22, 2.44, 19.78], [3.68, 4.21, 20.23], [1.23, 2.92, 21.16], [3.72, 4.64, 21.62], [0.03, 5.58, 21.98], [2.49, 5.51, 22.06], [3.51, 1.1, 21.81], [3.84, 3.51, 22.75], [1.24, 5.68, 23.02], [3.54, 1.98, 22.95], [1.27, 0.11, 23.29], [1.17, 4.77, 24.15], [4.53, 1.54, 24.1], [2.25, 2.16, 23.86], [1.16, 1.26, 24.55], [1.67, 0.15, 25.59], [1.74, 0.07, 45.26], [3.43, 5.0, 44.66], [2.28, 6.18, 44.26], [4.54, 4.61, 43.63], [1.1, 5.17, 43.54], [4.34, 3.3, 42.77], [3.08, 6.64, 42.84], [1.44, 1.57, 42.2], [0.17, 2.36, 41.62], [2.6, 0.56, 41.66], [3.89, 1.37, 41.13], [1.99, 6.85, 40.4], [0.65, 3.28, 40.4], [3.76, 5.06, 39.73], [2.54, 5.96, 39.17], [0.1, 4.18, 39.17], [1.32, 5.07, 38.61], [4.43, 3.29, 37.94], [3.09, 6.84, 37.94], [1.31, 1.52, 37.27], [0.09, 2.41, 36.71], [2.54, 0.63, 36.71], [3.76, 1.52, 36.16], [1.98, 6.84, 35.49], [0.65, 3.29, 35.49], [3.76, 5.06, 34.81], [2.54, 5.96, 34.26], [0.1, 4.18, 34.26], [1.32, 5.07, 33.7], [4.43, 3.29, 33.03], [3.09, 6.84, 33.03], [1.31, 1.52, 32.36], [0.09, 2.41, 31.8], [2.54, 0.63, 31.8], [3.76, 1.52, 31.27], [2.11, 6.85, 30.54], [0.49, 3.31, 30.53], [3.09, 4.52, 29.81], [2.15, 5.76, 29.37], [4.6, 4.12, 29.37], [0.59, 5.44, 29.13], [4.55, 3.35, 27.96], [2.73, 6.24, 27.93], [1.23, 1.23, 27.97], [0.13, 2.09, 27.12], [2.34, 0.45, 27.08], [3.7, 1.24, 26.78], [0.93, 2.39, 25.74]], "largest_force_eV_per_A": 0.042}, "notes_on_the_results": {"warnings": ["Alone, the slab of SiO₂ has states deep in its gap, as a face that isn't fully reconstructed does. Its bare levels, the dipole and the work may therefore be far from a real surface's, and so may the line-up where the crystals hardly bond.", "Alone, the slab of SiO₂ has rearranged, moving an atom of O by 2.2 Å. Its bare levels are that slab's, and the work is measured against it."]}, "run_times": ["structure search with the learned potential PET-MAD and D3 (104 atoms): 307 s on 16 vCPUs (AMD EPYC).", "r²SCAN+rVV10 potentials and edges of a bulk crystal in our DFT code, 2 runs (6 to 28 atoms): 6 to 7 s each on 16 vCPUs (AMD EPYC).", "HSE06 band edges of a bulk crystal in our DFT code (28 atoms): 6 s on 60 vCPUs (AMD EPYC).", "HSE06 band edges of a bulk crystal in our DFT code (6 atoms): 8 s on 16 vCPUs (AMD EPYC).", "r²SCAN+rVV10 relaxation of a slab in our DFT code, 3 runs (48 to 104 atoms): 28 to 177 s each on 16 vCPUs (AMD EPYC, Intel Xeon).", "r²SCAN+rVV10 single point of a slab in our DFT code, 3 runs (48 to 104 atoms): 16 to 59 s each on 16 vCPUs (AMD EPYC, Intel Xeon)."]}